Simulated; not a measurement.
{"formula": "NaH3F4", "space_group": "R-3c", "property": "effective masses", "method": {"name": "r²SCAN without spin–orbit coupling or phonons, as the bare bands' conductivity masses, averaged over each edge's carriers at 300 K", "program": "The DFT code and BoltzTraP2 26.3.1", "known_error": "We have no test on bands as narrow as its holes', whose masses depend strongly on the functional, and whose real carriers often hop as small polarons, while in our tests the electrons' masses of 12 semiconductors were 8% off HSE06's."}, "notes": ["A carrier's mass is the harmonic mean over directions.", "The distance to the next band is the least at one k-point, among the states within 0.1 eV of the edge.", "The remaining notes are on the crystal's structure and ground state.", "The gap of a halide in r²SCAN is typically 25 to 35% too narrow, by our tests."], "caution": "The crystal's structure or ground state is in some doubt; see the notes after the results.", "values": {"electron_mass_mₑ": 0.6, "electron_masses_by_direction_mₑ": {"in the ab plane": 0.58, "along c": 0.64}, "electron_density_of_states_mass_mₑ": 0.6, "effective_density_of_conduction_states_at_300_K_per_cm3": 1.2e+19, "conduction_bottom_at": "Γ", "distance_to_the_next_conduction_band_eV": 4.68, "hole_mass_mₑ": 5.6, "hole_masses_by_direction_mₑ": {"in the ab plane": 6.6, "along c": 4.3}, "hole_density_of_states_mass_mₑ": 5.3, "effective_density_of_valence_states_at_300_K_per_cm3": 3e+20, "valence_top_at": "Γ", "distance_to_the_next_valence_band_eV": 0.16}, "structure": {"cell": {"a": 6.438, "c": 13.191}, "sites": [["Na", "6b", 0, 0, 0], ["H", "18e", 0.2116, 0, 0.25], ["F", "6a", 0, 0, 0.25], ["F", "18e", 0.3663, 0, 0.25]], "relaxed_in": "r²SCAN", "starting_structure": "a guess, made by putting other elements into another crystal's structure, and relaxing or resizing it with learned potentials"}, "ground_state": {"method": "r²SCAN", "program": "dft", "energy_above_hull_meV_per_atom": 0, "magnetic_order": "none"}, "notes_on_the_results": {"notes": ["The remaining notes are on the crystal's structure and ground state.", "The crystal's relaxation moved far from the starting structure."]}, "run_times": {"this_property": ["r²SCAN single point with band energies, 2 runs (16 atoms, 4×4×4 k-mesh): 6 s (bands at 44 k-points) and 9 s (bands at 61 k-points) on 4 vCPUs.", "r²SCAN single point with band energies, 3 runs (16 atoms, 4×4×4 k-mesh): from 5 s to 9 s (both of those: bands at 320 k-points) on 16 vCPUs, summing to 20 s.", "BoltzTraP2, band interpolation and Boltzmann transport (16 atoms, 5 bands, 178 irreducible k-points): 5 s on 4 vCPUs (Intel Xeon).", "Together these used 6.7 vCPU-minutes."]}}